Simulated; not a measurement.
{"series": "Mn at the Σ7 (21-30)[0001] symmetric tilt boundary of hcp metals", "what_changes": "the host", "about": "These values are gathered from the members' own records, and the series may have further members that aren't given here. A pair of members is compared in the methods that have both. The methods disagree on it if two put it in opposite orders, each by more than any stated margin, and it's otherwise too close to tell if one is within that margin. Signs are counted likewise. A percentage is null where the mean size is within the margin. Agreement between methods doesn't show that they're right.", "quantities": [{"quantity": "segregation energy, in eV: the guest's lowest form at the boundary less its lowest in the bulk, so negative where it's bound", "methods_and_checks": [{"for": ["Co"], "about": "In our tests on 14 cases in metals, twice the area moved the lowest segregation energy by 0.04 eV on average (6% of the mean size, and at most 0.20 eV), and the change in the work of separation by 0.05 eV on average (5% of the mean size, and at most 0.39 eV). Harder searches on other potentials found a form over 0.05 eV lower, in the bulk or at the boundary, in none of 40 random cases, and on the faces in 1 of 40. This sort missed its lab check, of segregation energies in metals. Differences between guests' enthalpies in one metal were off by 0.43 eV, or 139% of their measured size. The median of three of our higher-energy boundaries stood for a polycrystal. Ours is the lowest site's energy at 0 K, while a measurement is made hot, and averages over many sites."}, {"for": ["Ru"], "about": "r²SCAN relaxations, from a learned potential's search, with the other methods as single points on those structures, scaled to their own lattices. They're at 0 K, with one guest in a small periodic cell. In our tests on 14 cases in metals, twice the area moved the lowest segregation energy by 0.04 eV on average (6% of the mean size, and at most 0.20 eV), and the change in the work of separation by 0.05 eV on average (5% of the mean size, and at most 0.39 eV). Harder searches on other potentials found a form over 0.05 eV lower, in the bulk or at the boundary, in none of 40 random cases, and on the faces in 1 of 40. This sort missed its lab check, of segregation energies in metals. Differences between guests' enthalpies in one metal were off by 0.43 eV, or 139% of their measured size. The median of three of our higher-energy boundaries stood for a polycrystal. Ours is the lowest site's energy at 0 K, while a measurement is made hot, and averages over many sites."}], "members": [{"member": "Co"}, {"member": "Ru", "r²SCAN": -0.72, "RPBE": -0.43}]}]}